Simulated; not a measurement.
{"formula": "Fr6PoO6", "space_group": "R-3", "property": "effective masses", "method": {"name": "r²SCAN+rVV10 without spin–orbit coupling or phonons, as the bare bands' conductivity masses, averaged over each edge's carriers at 300 K", "program": "The DFT code and BoltzTraP2 26.3.1"}, "notes": ["A carrier's mass is the harmonic mean over directions.", "The distance to the next band is the least at one k-point, among the states within 0.1 eV of the edge.", "The remaining notes are on the crystal's structure and ground state.", "Nearly all the compounds of Fr and Po from which the hull is built are copies of like elements' compounds, so a missing competing phase is likelier than usual."], "caution": "Some of these results are doubtful; see the notes after them.", "values": {"electron_mass_mₑ": 0.36, "electron_density_of_states_mass_mₑ": 0.35, "effective_density_of_conduction_states_at_300_K_per_cm3": 5.1e+18, "conduction_bottom_at": "Γ", "distance_to_the_next_conduction_band_eV": 1.75, "hole_mass_mₑ": 7.2, "hole_masses_by_direction_mₑ": {"in the ab plane": 6.9, "along c": 7.7}, "hole_density_of_states_mass_mₑ": 11, "effective_density_of_valence_states_at_300_K_per_cm3": 9e+20, "valence_top_at": "Γ", "distance_to_the_next_valence_band_eV": 0.0}, "structure": {"cell": {"a": 10.752, "c": 9.966}, "sites": [["Fr", "18f", 0.046, 0.2424, 0.6677], ["Po", "3a", 0, 0, 0], ["O", "18f", 0.0242, 0.1696, 0.1209]], "relaxed_in": "r²SCAN+rVV10", "starting_structure": "a guess, made by putting other elements into another crystal's structure, with its cell estimated from like compounds, by learned potentials and a fit to DFT's volumes"}, "ground_state": {"method": "r²SCAN+rVV10", "program": "dft", "energy_above_hull_meV_per_atom": 0, "magnetic_order": "none"}, "notes_on_the_results": {"notes": ["Two bands meet at the valence top, to within 5 meV.", "The remaining notes are on the crystal's structure and ground state.", "Spin–orbit coupling narrows the gap in r²SCAN+rVV10 little, if at all. In our tests on such compounds of Pb, Bi or Po, that gap was typically 20 to 30% narrower than HSE06's, which may itself be too wide."], "on_the_method": {"known_error": "We have no test on bands as narrow as its holes', whose masses depend strongly on the functional, and whose real carriers often hop as small polarons, while in our tests the electrons' masses of 12 semiconductors were 8% off HSE06's."}}, "run_times": {"this_property": ["r²SCAN+rVV10 single point with band energies, 6 runs (13 atoms, 54 k-points): from 13 s (bands at 28 k-points) to 68 s (bands at 320 k-points) on 16 vCPUs (Intel Xeon), summing to 3.8 min.", "BoltzTraP2, band interpolation and Boltzmann transport (13 atoms, 7 bands, 351 irreducible k-points): 15 s on 4 vCPUs (AMD EPYC).", "Together these used 62 vCPU-minutes."]}}